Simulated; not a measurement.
{"material": "Fm-3m Rb₂O(100) on Fm-3m PbSe(100)", "family": "junctions of semiconductors and insulators", "design": {"substrate": "PbSe", "film": "Rb2O", "fit": 1}, "method": "One abrupt interface between two stoichiometric slabs in vacuum, at 0 K, with the film strained to the substrate. Indices are on the axes of each space group's standard setting. Each crystal was relaxed beforehand in r²SCAN+rVV10 in VASP. The learned potential PET-MAD ranked its faces and endings, and with D3 chose the arrangement, and but for magnetic metals and some other magnets set the film's thinning and inner displacements and each slab's far face, which DFT holds as they are. r²SCAN+rVV10 in our DFT code (PAW, 480 eV, dipole correction) relaxed up to 6 Å on each side of the interface, and the same atoms of each slab alone, for up to three pairs of endings. The values are those of the pair with the highest work of separation less the cost of its two cuts, which is the potential's less what the bare slabs gain in DFT. Band edges are those of the unstrained bulk crystals in HSE06, plus any spin–orbit shift, lined up by the atoms' potentials in each slab's middle, and followed to the interface along any field there. The spin–orbit shifts of PbSe are HSE06's own, on that build. They're how far the whole zone's edges move, against the mean potential, when the coupling is turned on. The spin–orbit shifts of Rb₂O are from r²SCAN in VASP.", "check_against_measurements": {"summary": "The valence offsets were compared with published measurements on 103 pairs, whatever face was measured, and the conduction offsets on 40, many of them derived from measured gaps. They were 0.91 and 0.93 eV off (root mean square). Half of the valence offsets were within 0.38 eV, but 19 missed by over 1 eV, and the worst by 3.9 eV. Sorted afterwards, those with a face that is said to be made neutral by a partly filled plane, or with a warning of a field, did no better than predicting no change, and those with a gap of over 6 eV were about 1.2 eV off. The work and the dipole are unchecked. About a fifth of the library was added after this comparison: most of its magnets, ordered alloys and semimetals, every crystal of over 24 atoms, and those with Pr, Nd or a noble gas.", "properties": {"valence offset": {"bar": "missed, with a mean error in a change of 0.92 eV, against a bar of 0.35 and 1.76 for predicting no change", "least_change_taken_as_resolved": "0.95 eV"}, "conduction offset": {"bar": "missed, with a mean error in a change of 0.70 eV, against a bar of 0.35 and 1.42 for predicting no change", "least_change_taken_as_resolved": "0.95 eV"}}}, "known_limit": "Our DFT code often warns that a k-mesh, which is shifted off Γ, lacks the crystal's symmetry. For 107 bulk crystals with that warning, the HSE06 gaps were within 0.1 eV of VASP's. Its effect on the slabs is untested.", "warnings": ["Nothing tests how far the two crystals would react in time, or whether this interface could be grown. Other faces, endings or oxygen contents can give very different values."], "caution": "Some of these results are doubtful; see the notes after them.", "substrate": {"formula": "PbSe", "space_group": "Fm-3m", "lattice_lengths_A": [6.145, 6.145, 6.145], "face": "(100)", "cells_in_the_ending": 1, "outer_planes_before_relaxing": "PbSe, PbSe at 3.1 Å", "on_the_relaxed_bare_face": "each element's outermost atom lies at a depth of 0.0 Å for Se and 0.1 Å for Pb", "hse06_gap_eV": 0.15, "r2scan_rvv10_gap_without_spin_orbit_coupling_eV": 0.57, "spin_orbit_coupling_included": true, "bare_ionisation_energy_eV": 4.53, "bare_electron_affinity_eV": 4.37}, "film": {"formula": "Rb2O", "space_group": "Fm-3m", "lattice_lengths_A": [6.706, 6.706, 6.706], "face": "(100)", "cells_in_the_ending": 1, "outer_planes_before_relaxing": "Rb, O at 1.7 Å (the cut goes through a plane of Rb₂, and leaves it partly filled, with Rb)", "on_the_relaxed_bare_face": "each element's outermost atom lies at a depth of 0.0 Å for Rb and 1.4 Å for O", "note": "The lattice lengths are the unstrained crystal's, and the bare levels the strained film's.", "hse06_gap_eV": 2.75, "r2scan_rvv10_gap_without_spin_orbit_coupling_eV": 1.77, "spin_orbit_coupling_included": true, "bare_ionisation_energy_eV": 2.0, "bare_electron_affinity_eV": -0.75}, "fit": "4 cells of Rb₂O(100) on 5 of PbSe(100), with [01-1] along [01-3], in 94.4 Å² and 152 atoms; the film is strained by +2.5% and +2.5% in the plane and −0.5% along its normal", "values": {"valence_offset_eV": null, "conduction_offset_eV": null, "work_of_separation_J_per_m2": 0.34, "shortest_distance_across_A": 3.46, "interface_dipole_eV": null, "alignment": null}, "standard_errors": {"valence_offset_eV": null, "conduction_offset_eV": null, "interface_dipole_eV": null}, "definitions": {"valence_offset_eV": "The film's valence edge less the substrate's.", "conduction_offset_eV": "The film's conduction edge less the substrate's.", "work_of_separation_J_per_m2": "The energy to part the interface into two relaxed slabs, with the film still strained.", "shortest_distance_across_A": "The shortest distance between an atom of the substrate and one of the film.", "interface_dipole_eV": "How far joining raises the film's levels against the substrate's, from where a common vacuum level puts them.", "standard_errors": "Rough allowances for tied endings, a field in a slab, charge in r²SCAN's bands or a semimetal's gap on the k-mesh. They aren't statistical, and leave out the method's own error."}, "search": ["the learned potential PET-MAD, with D3's dispersion, relaxed 32 placings, and has a work of separation of 0.41 J/m² for this one", "PbSe ends, before relaxing and in one cell of its face, in PbSe, PbSe at 3.1 Å", "Rb₂O ends, before relaxing and in one cell of its face, in Rb, O at 1.7 Å (the cut goes through a plane of Rb₂, and leaves it partly filled, with Rb)"], "other_endings": [], "bonding": "shortest distance across 3.46 Å (Rb–Se, the film's atom first); contacts within 1.17 times their covalent radii and 0.7 Å of both atoms' shortest: Rb–Se 5.3 per nm² at 3.46–3.70 Å, Rb–Pb 6.4 per nm² at 3.61–4.10 Å", "structure": {"cell_A": [[4.345, 8.69, 0.0], [-8.69, 4.345, 0.0], [0.0, 0.0, 57.6]], "symbols": "Pb Se Pb Se Pb Se Pb Se Pb Se Pb Se Pb Se Pb Se Pb Se Pb Se Pb Se Pb Se Pb Se Pb Se Pb Se Pb Se Pb Se Pb Se Pb Se Pb Se Pb Se Pb Se Pb Se Pb Se Pb Se Pb Se Pb Se Pb Se Pb Se Pb Se Pb Se Pb Se Pb Se Pb Se Pb Se Pb Se Pb Se Pb Se Pb Se Pb Se Rb O Rb Rb O Rb Rb O Rb Rb O Rb Rb O Rb Rb O Rb Rb O Rb Rb O Rb Rb O Rb Rb O Rb Rb O Rb Rb O Rb Rb O Rb Rb O Rb Rb O Rb Rb O Rb Rb O Rb Rb O Rb Rb O Rb Rb O Rb Rb O Rb Rb O Rb Rb O Rb Rb O Rb", "substrate_atoms": 80, "positions_from_the_learned_potential_A": [[-2.18, 6.52, 6.7], [-4.35, 4.34, 6.68], [-4.35, 4.34, 9.58], [-2.18, 6.51, 9.59], [-2.17, 6.52, 12.79], [-4.35, 4.35, 12.79], [-4.35, 4.35, 15.86], [-2.17, 6.52, 15.86], [-2.17, 6.52, 18.94], [-4.35, 4.35, 18.94], [-4.35, 4.35, 22.01], [-2.17, 6.52, 22.01], [-2.18, 6.51, 25.11], [-4.35, 4.33, 25.23], [-4.42, 4.33, 28.06], [-2.15, 6.53, 28.11], [-2.18, 10.86, 6.7], [-4.35, 8.68, 6.68], [-4.35, 8.69, 9.58], [-2.18, 10.86, 9.59], [-2.17, 10.86, 12.79], [-4.35, 8.69, 12.79], [-4.35, 8.69, 15.86], [-2.17, 10.86, 15.86], [-2.17, 10.86, 18.94], [-4.35, 8.69, 18.94], [-4.35, 8.69, 22.01], [-2.17, 10.86, 22.01], [-2.19, 10.87, 25.17], [-4.34, 8.68, 25.24], [-4.34, 8.7, 28.07], [-2.16, 10.85, 28.19], [-6.52, 6.52, 6.7], [-4.35, 13.03, 6.68], [4.34, 8.69, 9.58], [-6.52, 6.51, 9.59], [-6.52, 6.52, 12.79], [0.0, 0.0, 12.79], [0.0, 0.0, 15.86], [-6.52, 6.52, 15.86], [-6.52, 6.52, 18.94], [0.0, 0.0, 18.94], [0.0, 0.0, 22.01], [-6.52, 6.52, 22.01], [-6.52, 6.52, 25.13], [-8.68, 4.35, 25.27], [0.01, 0.07, 28.13], [-6.47, 6.52, 28.14], [2.17, 6.52, 6.7], [-0.0, 4.34, 6.68], [-0.0, 4.34, 9.58], [2.17, 6.51, 9.59], [2.17, 6.52, 12.79], [0.0, 4.35, 12.79], [0.0, 4.35, 15.86], [2.17, 6.52, 15.86], [2.17, 6.52, 18.94], [0.0, 4.35, 18.94], [0.0, 4.35, 22.01], [2.17, 6.52, 22.01], [2.19, 6.53, 25.13], [0.01, 4.35, 25.22], [-0.04, 4.41, 28.05], [2.19, 6.52, 28.11], [-2.18, 2.17, 6.7], [-0.0, 8.68, 6.68], [-0.0, 8.69, 9.58], [-2.18, 2.17, 9.59], [-2.17, 2.17, 12.79], [0.0, 8.69, 12.79], [0.0, 8.69, 15.86], [-2.17, 2.17, 15.86], [-2.17, 2.17, 18.94], [0.0, 8.69, 18.94], [0.0, 8.69, 22.01], [-2.17, 2.17, 22.01], [-2.16, 2.17, 25.2], [0.0, 8.68, 25.16], [-0.0, 8.59, 27.97], [-2.14, 2.18, 28.2], [-2.1, 2.03, 50.92], [-1.01, 4.18, 49.45], [-3.19, 5.26, 48.11], [-2.1, 2.0, 47.64], [-4.27, 3.08, 46.11], [-2.09, 1.99, 44.47], [-3.18, 5.25, 44.47], [-1.01, 4.16, 42.8], [-3.18, 5.25, 41.14], [-2.09, 1.99, 41.14], [-4.27, 3.08, 39.47], [-2.09, 1.99, 37.8], [-3.18, 5.25, 37.8], [-0.98, 4.13, 36.25], [-3.11, 5.31, 34.65], [-2.11, 2.08, 34.26], [-4.06, 3.53, 32.8], [-3.3, 5.98, 31.42], [0.07, 6.38, 50.92], [1.16, 8.52, 49.45], [-1.01, 9.6, 48.11], [0.07, 6.34, 47.64], [-2.1, 7.42, 46.11], [0.08, 6.33, 44.47], [-1.01, 9.59, 44.47], [1.17, 8.51, 42.8], [-1.01, 9.59, 41.14], [0.08, 6.33, 41.14], [-2.09, 7.42, 39.47], [0.08, 6.33, 37.8], [-1.01, 9.59, 37.8], [1.17, 8.54, 36.2], [-1.08, 9.53, 34.51], [0.13, 6.24, 34.09], [-2.14, 7.45, 33.23], [0.04, 10.42, 31.1], [-6.44, 4.2, 50.92], [-5.36, 6.35, 49.45], [1.16, 3.08, 48.11], [-6.45, 4.17, 47.64], [0.07, 0.91, 46.11], [-6.44, 4.16, 44.47], [1.17, 3.08, 44.47], [-5.35, 6.33, 42.8], [1.17, 3.08, 41.14], [-6.44, 4.16, 41.14], [0.08, 0.9, 39.47], [-6.44, 4.16, 37.8], [1.17, 3.08, 37.8], [-5.36, 6.34, 36.26], [1.17, 2.98, 34.62], [-6.36, 4.17, 34.14], [-0.02, 0.8, 33.04], [0.83, 2.74, 31.36], [-4.27, 8.55, 50.92], [-3.19, 10.7, 49.45], [3.33, 7.43, 48.11], [-4.27, 8.51, 47.64], [2.24, 5.25, 46.11], [-4.27, 8.51, 44.47], [3.34, 7.42, 44.47], [-3.18, 10.68, 42.8], [3.34, 7.42, 41.14], [-4.27, 8.51, 41.14], [2.25, 5.25, 39.47], [-4.27, 8.51, 37.8], [3.34, 7.42, 37.8], [-3.2, 10.7, 36.2], [3.32, 7.52, 34.59], [-4.35, 8.51, 34.35], [2.16, 4.85, 32.79], [-5.19, 10.92, 31.35]], "relaxed_positions_A": [[-2.18, 6.52, 6.7], [-4.35, 4.34, 6.68], [-4.35, 4.34, 9.58], [-2.18, 6.51, 9.59], [-2.17, 6.52, 12.79], [-4.35, 4.35, 12.79], [-4.35, 4.35, 15.86], [-2.17, 6.52, 15.86], [-2.17, 6.52, 18.94], [-4.35, 4.35, 18.94], [-4.35, 4.35, 22.01], [-2.17, 6.52, 22.01], [-2.18, 6.51, 25.11], [-4.35, 4.34, 25.16], [-4.39, 4.31, 28.03], [-2.16, 6.52, 28.1], [-2.18, 10.86, 6.7], [-4.35, 8.68, 6.68], [-4.35, 8.69, 9.58], [-2.18, 10.86, 9.59], [-2.17, 10.86, 12.79], [-4.35, 8.69, 12.79], [-4.35, 8.69, 15.86], [-2.17, 10.86, 15.86], [-2.17, 10.86, 18.94], [-4.35, 8.69, 18.94], [-4.35, 8.69, 22.01], [-2.17, 10.86, 22.01], [-2.18, 10.86, 25.16], [-4.34, 8.69, 25.18], [-4.35, 8.67, 28.05], [-2.17, 10.86, 28.19], [-6.52, 6.52, 6.7], [-4.35, 13.03, 6.68], [4.34, 8.69, 9.58], [-6.52, 6.51, 9.59], [-6.52, 6.52, 12.79], [0.0, 0.0, 12.79], [0.0, 0.0, 15.86], [-6.52, 6.52, 15.86], [-6.52, 6.52, 18.94], [0.0, 0.0, 18.94], [0.0, 0.0, 22.01], [-6.52, 6.52, 22.01], [-6.52, 6.52, 25.13], [-8.68, 4.35, 25.19], [0.01, 0.03, 28.08], [-6.48, 6.52, 28.14], [2.17, 6.52, 6.7], [-0.0, 4.34, 6.68], [-0.0, 4.34, 9.58], [2.17, 6.51, 9.59], [2.17, 6.52, 12.79], [0.0, 4.35, 12.79], [0.0, 4.35, 15.86], [2.17, 6.52, 15.86], [2.17, 6.52, 18.94], [0.0, 4.35, 18.94], [0.0, 4.35, 22.01], [2.17, 6.52, 22.01], [2.19, 6.52, 25.12], [0.0, 4.34, 25.16], [-0.02, 4.39, 28.02], [2.18, 6.52, 28.11], [-2.18, 2.17, 6.7], [-0.0, 8.68, 6.68], [-0.0, 8.69, 9.58], [-2.18, 2.17, 9.59], [-2.17, 2.17, 12.79], [0.0, 8.69, 12.79], [0.0, 8.69, 15.86], [-2.17, 2.17, 15.86], [-2.17, 2.17, 18.94], [0.0, 8.69, 18.94], [0.0, 8.69, 22.01], [-2.17, 2.17, 22.01], [-2.17, 2.17, 25.17], [-0.0, 8.69, 25.14], [-0.02, 8.61, 28.0], [-2.15, 2.18, 28.19], [-2.09, 2.03, 50.9], [-1.01, 4.18, 49.43], [-3.18, 5.26, 48.09], [-2.09, 2.0, 47.62], [-4.27, 3.08, 46.1], [-2.09, 1.99, 44.46], [-3.17, 5.25, 44.46], [-1.0, 4.16, 42.79], [-3.17, 5.25, 41.12], [-2.09, 1.99, 41.12], [-4.26, 3.08, 39.45], [-2.09, 1.99, 37.78], [-3.17, 5.25, 37.78], [-0.98, 4.14, 36.21], [-3.12, 5.31, 34.64], [-2.1, 2.08, 34.32], [-4.06, 3.45, 32.88], [-3.26, 5.93, 31.4], [0.08, 6.38, 50.9], [1.17, 8.52, 49.43], [-1.01, 9.6, 48.09], [0.08, 6.34, 47.62], [-2.09, 7.43, 46.1], [0.09, 6.34, 44.46], [-1.0, 9.6, 44.46], [1.17, 8.51, 42.79], [-1.0, 9.6, 41.12], [0.09, 6.34, 41.12], [-2.09, 7.42, 39.45], [0.09, 6.34, 37.78], [-1.0, 9.6, 37.78], [1.17, 8.53, 36.16], [-1.05, 9.56, 34.49], [0.12, 6.27, 34.18], [-2.12, 7.46, 33.18], [0.01, 10.39, 31.14], [-6.44, 4.21, 50.9], [-5.35, 6.35, 49.43], [1.16, 3.09, 48.09], [-6.44, 4.17, 47.62], [0.08, 0.91, 46.1], [-6.43, 4.16, 44.46], [1.17, 3.08, 44.46], [-5.35, 6.34, 42.79], [1.17, 3.08, 41.12], [-6.43, 4.16, 41.12], [0.09, 0.9, 39.45], [-6.43, 4.16, 37.78], [1.17, 3.08, 37.78], [-5.36, 6.34, 36.23], [1.17, 2.99, 34.61], [-6.38, 4.17, 34.19], [0.0, 0.83, 33.05], [0.78, 2.77, 31.36], [-4.27, 8.55, 50.9], [-3.18, 10.7, 49.43], [3.34, 7.43, 48.09], [-4.27, 8.52, 47.62], [2.25, 5.25, 46.1], [-4.26, 8.51, 44.46], [3.34, 7.42, 44.46], [-3.17, 10.68, 42.79], [3.34, 7.42, 41.12], [-4.26, 8.51, 41.12], [2.26, 5.25, 39.45], [-4.26, 8.51, 37.78], [3.34, 7.42, 37.78], [-3.19, 10.69, 36.16], [3.32, 7.5, 34.57], [-4.33, 8.51, 34.37], [2.17, 4.93, 32.86], [-5.24, 10.96, 31.33]], "largest_force_eV_per_A": 0.045}, "notes_on_the_results": {"warnings": ["Spin–orbit coupling may close or invert PbSe's gap, so its edges may be out by a few tenths of an eV.", "Alone, the slab of Rb₂O has states deep in its gap, as a face that isn't fully reconstructed does. Its bare levels, the dipole and the work may therefore be far from a real surface's, and so may the line-up where the crystals hardly bond.", "The joined cell has rearranged, moving an atom of Rb in Rb₂O by 1.3 Å, and another search could end elsewhere.", "The comparison with measurements had no search of the whole zone, and took every spin–orbit shift from r²SCAN, so it doesn't test how the edges of PbSe are found here."], "why_null": "Values of valence_offset_eV, conduction_offset_eV, interface_dipole_eV and alignment that aren't known to be sound are left out."}, "run_times": ["structure search with the learned potential PET-MAD and D3 (152 atoms): 299 s on 16 vCPUs (AMD EPYC).", "r²SCAN+rVV10 potentials and edges of a bulk crystal in our DFT code, 2 runs (2 to 3 atoms): 4 to 9 s each on 16 vCPUs (AMD EPYC, Intel Xeon).", "HSE06 band edges of a bulk crystal in our DFT code, 2 runs (2 to 3 atoms): 5 to 6 s each on 16 vCPUs (AMD EPYC).", "r²SCAN+rVV10 relaxation of a slab in our DFT code, 2 runs (72 to 152 atoms): 551 to 5,635 s each on 16 vCPUs (Intel Xeon).", "r²SCAN+rVV10 single point of a slab in our DFT code, 2 runs (72 to 152 atoms): 170 to 1,089 s each on 16 vCPUs (AMD EPYC, Intel Xeon).", "r²SCAN+rVV10 relaxation of a slab in our DFT code (80 atoms): 41 s on 16 vCPUs (AMD EPYC).", "r²SCAN+rVV10 single point of a slab in our DFT code (80 atoms): 24 s on 16 vCPUs (AMD EPYC).", "HSE06 band edges of PbSe, at listed points and over the zone, in our DFT code (2 atoms): 9 s on 16 vCPUs (Intel Xeon).", "HSE06 band edges of PbSe over the zone, without and with spin–orbit coupling, each started from r²SCAN, in our DFT code (2 atoms): 41 s on 16 vCPUs (Intel Xeon).", "HSE06 band edges of Rb₂O, at listed points and over the zone, in our DFT code (3 atoms): 11 s on 16 vCPUs (AMD EPYC)."]}